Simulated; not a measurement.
{"property": "ideal shear strength", "host": "GaN", "host_structure": "zinc-blende", "load": "shear on (1 1 1) along [1 1 -2]", "series": ["Ideal strengths of zinc-blende GaN", "The ideal strength of zinc-blende crystals in shear on (1 1 1) along [1 1 -2]"], "definition": "The crystal's (1 1 1) planes, whose normal is z, are sheared evenly towards [1 1 -2], which is x, with its atoms and the other five stresses relaxed. The ideal strength is the first peak of the true stress against the engineering strain, along a path that keeps the cell's periodicity and the symmetry that the load leaves. It is an upper bound for a crystal with no defects, and real ones usually fail far below it.", "method": "r²SCAN, PBEsol and RPBE each relaxed the crystal and followed its own path, in VASP 6.6.1 (a patched build), in a cell of 2 atoms with 10,648 k-points and Gaussian smearing of 0.1 eV. All values are from plane waves to 600 eV and the PAW datasets Ga_h and N_GW_new. Stresses were corrected for the basis's Pulay stress. An optimiser of ours relaxed whatever the load's symmetry leaves free, until what was left should change the stress by about 1% or 0.02 GPa, though a point, even the peak, can be some 6% high where the crystal is about to give way. The highest point was then nudged, within that symmetry, and relaxed again more tightly. A fall of under 2% or 0.03 GPa isn't counted as a peak. The peak is the highest calculated point, so its strain can be off by half a step, and its stress can be about 2% low. HSE06 is a single point at r²SCAN's peak, on 216 k-points. Its stress is the slope of its energy along that path, with r²SCAN's change to the finer mesh added, so it only estimates its own peak. The runs had no spin. r²SCAN's path was tested near its highest stress, and further back if it was unstable there. The test took the phonons by finite displacements (Phonopy), at the 16 wavevectors of a supercell of 32 atoms with 108 k-points, and long waves in every direction from the elastic constants under that stress. It misses instabilities at other wavevectors, and any that has healed by that strain. Wavevectors are in the conventional cell's reciprocal vectors. Gaps are those on the k-mesh. There is no spin–orbit coupling, zero-point motion or temperature.", "known_errors": "On the cases calculated so far, the main method missed its check against published measurements, most of them taken from abstracts or at second hand: a crystal's lowest limit in shear differed from the stress at an indenter's first pop-in by 38% (1.9 GPa) at the median of 22 crystals, and was the higher in 12, and the order was right in 83% of the pairs whose measurements differ by over 30%. In a sample of cases, a finer k-mesh with less smearing moved most peaks by under 1%, but several metals' by up to 7%. Where a curve pauses, the mesh can also decide whether that pause counts as the first peak, and so change the value severalfold. Single points in a second code, our DFT code, on the same structures gave most peak stresses within 2%, and all over 1 GPa within 6%. Where PBEsol's peak was estimated in the same way as HSE06's, as a test, it missed that functional's own by 1% at the median, but by over 10% in a few cases.", "doubts": ["Some of these results are doubtful; see the notes after them."], "peak_stress_GPa": {"r2SCAN": 17.8, "PBEsol": 16.1, "RPBE": 16.3, "HSE06": 17.9}, "agreement": "The methods span 1.8 GPa, or 11% of their mean size.", "strain_at_the_peak_percent": {"r2SCAN": 45.5, "PBEsol": 45.5, "RPBE": 49.0}, "how_the_path_ends": {"r2SCAN, PBEsol and RPBE": "The stress passes through a smooth peak."}, "earlier_instability": "In r²SCAN no tested phonon or long wave is clearly unstable at a strain of 42.0%, where the stress is 97% of its highest.", "peak_stress_over_modulus_under_this_load_r2SCAN": 0.219, "unstrained_crystal": {"space_group": "F-43m (216)", "conventional_cell_to_which_the_indices_refer": {"r2SCAN": {"a_ang": 4.504}, "PBEsol": {"a_ang": 4.502}, "RPBE": {"a_ang": 4.586}}, "modulus_under_this_load_from_the_elastic_constants_r2SCAN_GPa": 81, "the_same_from_a_parabola_through_the_path's_first_three_points_r2SCAN_GPa": 82, "structure_r2SCAN": {"cell_ang": [[-0.919, 1.593, 2.601], [-0.919, -1.593, 2.601], [1.839, 0.0, 2.601]], "atoms_ang": ["Ga 0.000 0.000 0.000", "N 0.000 0.000 1.950"]}}, "path_r2SCAN": {"columns": ["strain_percent", "stress_GPa", "energy_meV_per_atom", "volume_change_percent", "strain_along_z_percent", "the_Ga–N_bond_that_stretches_most_ang", "gap_eV"], "rows": ["0.0 | 0.0 | 0.0 | 0.0 | 0.0 | 1.95 | 2.13", "1.4 | 1.12 | 0.6 | 0.0 | 0.0 | 1.951 | 2.09", "3.5 | 2.67 | 3.5 | 0.0 | 0.0 | 1.951 | 2.03", "7.0 | 4.92 | 13.2 | -0.2 | 0.0 | 1.953 | 1.94", "10.5 | 6.84 | 28.2 | -0.4 | -0.1 | 1.956 | 1.87", "14.0 | 8.45 | 47.8 | -0.7 | -0.2 | 1.96 | 1.8", "17.5 | 9.83 | 71.4 | -1.0 | -0.4 | 1.965 | 1.75", "21.0 | 11.0 | 98.5 | -1.5 | -0.6 | 1.971 | 1.7", "24.5 | 12.1 | 128.9 | -2.1 | -0.9 | 1.977 | 1.66", "28.0 | 13.2 | 162.0 | -2.7 | -1.2 | 1.985 | 1.62", "31.5 | 14.2 | 197.9 | -3.4 | -1.6 | 1.993 | 1.58", "35.0 | 15.3 | 236.1 | -4.1 | -1.9 | 2.002 | 1.54", "38.5 | 16.3 | 276.5 | -4.9 | -2.2 | 2.012 | 1.49", "42.0 | 17.2 | 318.9 | -5.7 | -2.4 | 2.026 | 1.44", "45.5 | 17.8 | 361.9 | -6.6 | -2.6 | 2.038 | 1.22", "49.0 | 17.8 | 404.4 | -7.5 | -2.8 | 2.052 | 0.91", "52.5 | 16.7 | 444.2 | -8.8 | -3.1 | 2.064 | 0.65"]}, "tests_of_stability_r2SCAN": {"columns": ["strain_percent", "lowest_phonon", "stiffness_of_the_softest_long_wave_GPa"], "rows": ["42.0 | 3.93 THz at q = (0.5, 0, 0.5) | 20.3"]}, "path_PBEsol_strain_percent_and_stress_GPa": "0.0 0.0; 1.4 1.04; 3.5 2.49; 7.0 4.64; 10.5 6.44; 14.0 7.95; 17.5 9.23; 21.0 10.3; 24.5 11.3; 28.0 12.2; 31.5 13.2; 35.0 14.1; 38.5 15.0; 42.0 15.8; 45.5 16.1; 49.0 16.0; 52.5 14.6", "path_RPBE_strain_percent_and_stress_GPa": "0.0 0.0; 1.4 1.01; 3.5 2.42; 7.0 4.52; 10.5 6.3; 14.0 7.8; 17.5 9.09; 21.0 10.2; 24.5 11.2; 28.0 12.1; 31.5 13.0; 35.0 13.9; 38.5 14.8; 42.0 15.6; 45.5 16.2; 49.0 16.3; 52.5 15.9", "at_the_highest_stress_r2SCAN": {"space_group": "Cm (8)", "stresses_xx_yy_zz_yz_xz_xy_GPa_tension_positive": [-0.02, 0.03, -0.02, 0.0, 17.8, 0.0], "bonds_in_the_cell_with_their_lengths_unstrained_and_here_ang": ["1 Ga–N: 1.95 to 2.04", "1 Ga–N: 1.95 to 2.03", "2 Ga–N: 1.95 to 1.94"], "structure": {"cell_ang": [[0.344, 1.674, 2.532], [0.344, -1.674, 2.532], [2.862, 0.0, 2.532]], "atoms_ang": ["Ga -0.043 0.000 0.054", "N 0.930 0.000 1.845"]}}, "gaps_there_on_HSE06's_mesh_eV": {"HSE06": 1.93, "r2SCAN": 1.21}, "notes_on_the_results": {"doubts": ["The peak is far out, so a distortion that the path forbids may well set in much earlier."]}, "run_times": ["r²SCAN relaxation of the crystal, in VASP (2 atoms): 125 s on 16 vCPUs (AMD EPYC).", "r²SCAN relaxations along the path, in VASP, 3 runs (2 atoms): 1,261 to 1,290 s each on 16 vCPUs (AMD EPYC, Intel Xeon).", "HSE06 single point at the peak, in VASP (2 atoms): 376 s on 32 vCPUs (AMD EPYC).", "r²SCAN single point at the peak, in VASP (2 atoms): 16 s on 16 vCPUs (AMD EPYC).", "r²SCAN phonons and stiffness of the unstrained crystal, in VASP (32 atoms): 3,163 s on 32 vCPUs (AMD EPYC).", "r²SCAN phonons and stiffness of the strained crystal, in VASP (32 atoms): 12,011 s on 32 vCPUs (AMD EPYC).", "PBEsol relaxation of the crystal, in VASP (2 atoms): 15 s on 16 vCPUs (AMD EPYC).", "PBEsol relaxations along the path, in VASP, 2 runs (2 atoms): 474 to 1,232 s each on 16 vCPUs (AMD EPYC).", "RPBE relaxation of the crystal, in VASP (2 atoms): 27 s on 16 vCPUs (Intel Xeon).", "RPBE relaxations along the path, in VASP, 2 runs (2 atoms): 322 to 1,319 s each on 16 vCPUs (AMD EPYC)."]}